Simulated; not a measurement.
{"material": "R-3m LaSb₅O₁₂(10-14) on Fm-3m KI(110)", "family": "junctions of semiconductors and insulators", "design": {"substrate": "KI", "film": "LaSb5O12", "fit": 1}, "method": "One abrupt interface between two stoichiometric slabs in vacuum, at 0 K, with the film strained to the substrate. Indices are on the axes of each space group's standard setting. Each crystal was relaxed beforehand in r²SCAN+rVV10 in VASP. The learned potential PET-MAD ranked its faces and endings, and with D3 chose the arrangement, and but for magnetic metals and some other magnets set the film's thinning and inner displacements and each slab's far face, which DFT holds as they are. r²SCAN+rVV10 in our DFT code (PAW, 480 eV, dipole correction) relaxed up to 6 Å on each side of the interface, and the same atoms of each slab alone, for up to three pairs of endings. The values are those of the pair with the highest work of separation less the cost of its two cuts, which is the potential's less what the bare slabs gain in DFT. That pair's bare film is then compared, by its shape, with a table, made once beforehand, of the substrates that this library's calculations relaxed for the same cut of its face. Here the most like of them lies clearly above the lowest in a cell that tiles this one, of those with no more paired anions. So the film is also started from that lowest slab, strained to fit, and relaxed and run in the same way as the search's. It ends 0.12 J/m² lower, so the work of separation, the film's bare levels and the dipole are that film's. The field that carries the film's band edges to the interface in the joined cell is still fitted with the search's own film. Band edges are those of the unstrained bulk crystals in HSE06, plus any spin–orbit shift, lined up by the atoms' potentials in each slab's middle, and followed to the interface along any field there. The spin–orbit shifts of KI and LaSb₅O₁₂ are from r²SCAN in VASP.", "check_against_measurements": {"summary": "The valence offsets were compared with published measurements on 103 pairs, whatever face was measured, and the conduction offsets on 40, many of them derived from measured gaps. They were 0.91 and 0.93 eV off (root mean square). Half of the valence offsets were within 0.38 eV, but 19 missed by over 1 eV, and the worst by 3.9 eV. Sorted afterwards, those with a face that is said to be made neutral by a partly filled plane, or with a warning of a field, did no better than predicting no change, and those with a gap of over 6 eV were about 1.2 eV off. The work and the dipole are unchecked. About a fifth of the library was added after this comparison: most of its magnets, ordered alloys and semimetals, every crystal of over 24 atoms, and those with Pr, Nd or a noble gas.", "properties": {"valence offset": {"bar": "missed, with a mean error in a change of 0.92 eV, against a bar of 0.35 and 1.76 for predicting no change", "least_change_taken_as_resolved": "0.95 eV"}, "conduction offset": {"bar": "missed, with a mean error in a change of 0.70 eV, against a bar of 0.35 and 1.42 for predicting no change", "least_change_taken_as_resolved": "0.95 eV"}}}, "known_limit": "Our DFT code often warns that a k-mesh, which is shifted off Γ, lacks the crystal's symmetry. For 107 bulk crystals with that warning, the HSE06 gaps were within 0.1 eV of VASP's. Its effect on the slabs is untested.", "warnings": ["Nothing tests how far the two crystals would react in time, or whether this interface could be grown. Other faces, endings or oxygen contents can give very different values."], "caution": "Some of these results are doubtful; see the notes after them.", "substrate": {"formula": "KI", "space_group": "Fm-3m", "lattice_lengths_A": [7.013, 7.013, 7.013], "face": "(110)", "cells_in_the_ending": 1, "outer_planes_before_relaxing": "KI, KI at 2.5 Å", "on_the_relaxed_bare_face": "each element's outermost atom lies at a depth of 0.0 Å for I and 0.1 Å for K", "hse06_gap_eV": 4.71, "r2scan_rvv10_gap_without_spin_orbit_coupling_eV": 4.57, "spin_orbit_coupling_included": true, "bare_ionisation_energy_eV": 5.94, "bare_electron_affinity_eV": 1.23}, "film": {"formula": "LaSb5O12", "space_group": "R-3m", "lattice_lengths_A": [7.285, 7.285, 16.403], "face": "(10-14)", "cells_in_the_ending": 1, "outer_planes_before_relaxing": "O, Sb at 0.7 Å, SbO₃ at 1.2 Å, LaSbO₄ at 2.5 Å (the cut goes through a plane of O₃, and leaves it partly filled, with O)", "on_the_relaxed_bare_face": "each element's outermost atom lies at a depth of 0.0 Å for O, 0.6 Å for Sb and 2.1 Å for La", "note": "The lattice lengths are the unstrained crystal's, and the bare levels the strained film's.", "hse06_gap_eV": 4.7, "r2scan_rvv10_gap_without_spin_orbit_coupling_eV": 3.91, "spin_orbit_coupling_included": true, "bare_ionisation_energy_eV": 8.58, "bare_electron_affinity_eV": 3.88}, "fit": "1 cell of LaSb₅O₁₂(10-14) on 2 of KI(110), with [1-210] along [001], in 69.6 Å² and 140 atoms; the film is strained by −1.1% and −3.7% in the plane and +2.0% along its normal", "values": {"valence_offset_eV": -0.97, "conduction_offset_eV": -0.97, "work_of_separation_J_per_m2": 0.32, "shortest_distance_across_A": 2.02, "interface_dipole_eV": null, "alignment": "staggered (type II), with the lower conduction edge in LaSb₅O₁₂ and the higher valence edge in KI"}, "standard_errors": {}, "definitions": {"valence_offset_eV": "The film's valence edge less the substrate's.", "conduction_offset_eV": "The film's conduction edge less the substrate's.", "work_of_separation_J_per_m2": "The energy to part the interface into two relaxed slabs, with the film still strained.", "shortest_distance_across_A": "The shortest distance between an atom of the substrate and one of the film.", "interface_dipole_eV": "How far joining raises the film's levels against the substrate's, from where a common vacuum level puts them."}, "search": ["the learned potential PET-MAD, with D3's dispersion, relaxed 32 placings, and has a work of separation of 0.44 J/m² for this one, against its own bare slabs", "KI ends, before relaxing and in one cell of its face, in KI, KI at 2.5 Å", "LaSb₅O₁₂ ends, before relaxing and in one cell of its face, in O, Sb at 0.7 Å, SbO₃ at 1.2 Å, LaSbO₄ at 2.5 Å (the cut goes through a plane of O₃, and leaves it partly filled, with O)"], "other_endings": [], "bonding": "shortest distance across 2.02 Å (O–I, the film's atom first); contacts within 1.17 times their covalent radii and 0.7 Å of both atoms' shortest: O–I 1.4 per nm² at 2.02 Å, O–K 8.6 per nm² at 2.56–2.78 Å, La–I 1.4 per nm² at 3.38 Å", "structure": {"cell_A": [[0.0, 7.013, 0.0], [-9.918, 0.0, 0.0], [0.0, 0.0, 53.76]], "symbols": "K I K I K I K I K I K I K I K I K I K I K I K I K I K I K I K I O Sb Sb O O O O O La Sb O O O O O O Sb Sb Sb Sb O O O O O O La Sb O O O O O O Sb Sb Sb Sb O O O O O O La Sb O O O O O O Sb Sb Sb Sb O O O O O O La Sb O O O O O O Sb Sb Sb Sb O O O O O O La Sb O O O O O O Sb Sb Sb Sb O O O O O O La Sb O O O O O Sb Sb O", "substrate_atoms": 32, "positions_from_the_learned_potential_A": [[-2.48, 3.5, 6.67], [-2.48, 0.0, 6.56], [-4.96, 0.0, 8.98], [-4.96, 3.51, 9.02], [-2.48, 3.51, 11.5], [-2.48, 0.0, 11.5], [-4.96, 0.0, 13.98], [-4.96, 3.51, 13.98], [-2.48, 3.51, 16.46], [-2.48, 0.0, 16.46], [-4.96, 0.0, 18.93], [-4.96, 3.51, 18.93], [-2.05, 3.05, 21.63], [-2.59, 6.56, 21.31], [-5.04, 1.17, 23.68], [-5.79, 5.11, 25.18], [-7.44, 3.5, 6.67], [-7.43, 0.0, 6.56], [-9.91, 0.0, 8.98], [-0.0, 3.51, 9.02], [-7.44, 3.51, 11.5], [-7.44, 0.0, 11.5], [-9.92, 0.0, 13.98], [0.0, 3.51, 13.98], [-7.44, 3.51, 16.46], [-7.44, 0.0, 16.46], [-9.92, 0.0, 18.93], [-9.92, 3.51, 18.93], [-7.43, 3.98, 21.28], [-7.48, 0.44, 21.36], [-1.89, 6.69, 24.63], [-9.08, 4.07, 24.27], [-3.11, 3.72, 47.2], [-3.61, 5.63, 46.94], [-7.87, 4.22, 46.22], [-9.79, 4.29, 46.27], [-2.07, 5.93, 45.83], [-2.41, 3.09, 46.1], [-7.66, 5.59, 44.85], [-7.75, 2.76, 44.93], [-6.1, 0.78, 44.68], [-1.32, 4.33, 44.96], [-4.89, 2.62, 44.95], [-4.84, 5.58, 45.35], [-8.75, 0.68, 43.96], [-0.59, 2.88, 43.79], [-0.53, 5.55, 43.62], [-2.78, 4.28, 43.58], [-4.75, 4.17, 43.81], [-8.68, 2.44, 43.18], [-8.61, 5.96, 43.12], [-2.59, 0.72, 42.75], [-4.59, 0.66, 42.74], [-6.82, 2.04, 42.58], [-6.78, 6.37, 42.55], [-8.47, 4.18, 42.36], [-2.55, 2.12, 41.38], [-2.49, 6.37, 41.34], [-1.09, 4.23, 41.41], [-6.03, 0.72, 41.35], [-9.46, 6.32, 41.36], [-9.56, 2.06, 41.44], [-3.57, 4.23, 40.42], [-5.25, 6.39, 40.18], [-5.26, 2.08, 40.18], [-7.44, 0.71, 39.99], [-9.42, 0.72, 39.98], [-3.41, 5.98, 39.62], [-3.41, 2.48, 39.62], [-7.33, 4.24, 39.26], [-9.3, 4.24, 39.26], [-1.58, 5.58, 39.06], [-1.57, 2.87, 39.07], [-3.25, 0.72, 38.82], [-7.24, 5.62, 37.86], [-7.22, 2.85, 37.86], [-5.76, 0.72, 37.87], [-0.8, 4.23, 37.87], [-4.28, 2.85, 37.88], [-4.3, 5.61, 37.88], [-8.26, 0.72, 36.92], [-0.02, 2.89, 36.67], [-0.03, 5.59, 36.67], [-2.21, 4.22, 36.48], [-4.19, 4.22, 36.47], [-8.1, 2.48, 36.12], [-8.1, 5.98, 36.12], [-2.1, 0.73, 35.76], [-4.07, 0.74, 35.75], [-6.27, 2.07, 35.56], [-6.26, 6.38, 35.56], [-7.94, 4.23, 35.32], [-2.01, 2.11, 34.36], [-1.99, 6.35, 34.35], [-0.53, 4.23, 34.36], [-5.49, 0.72, 34.36], [-8.97, 6.35, 34.37], [-8.99, 2.11, 34.37], [-3.03, 4.23, 33.41], [-4.71, 6.39, 33.17], [-4.71, 2.08, 33.17], [-6.9, 0.71, 32.98], [-8.88, 0.72, 32.97], [-2.87, 5.98, 32.61], [-2.87, 2.48, 32.61], [-6.79, 4.24, 32.25], [-8.76, 4.24, 32.24], [-1.04, 5.58, 32.05], [-1.03, 2.87, 32.05], [-2.71, 0.72, 31.81], [-6.64, 5.58, 30.81], [-6.7, 2.83, 30.86], [-5.21, 0.73, 30.83], [-0.26, 4.23, 30.87], [-3.76, 2.84, 30.86], [-3.75, 5.62, 30.86], [-7.71, 0.69, 29.91], [-9.41, 2.88, 29.7], [-9.39, 5.57, 29.67], [-1.69, 4.21, 29.46], [-3.67, 4.24, 29.48], [-7.58, 2.46, 29.11], [-7.54, 5.96, 29.08], [-1.53, 0.7, 28.31], [-3.5, 0.64, 28.47], [-5.74, 2.03, 28.57], [-5.74, 6.38, 28.46], [-7.46, 4.2, 28.28], [-1.45, 2.17, 26.86], [-1.34, 6.21, 27.1], [-0.08, 4.3, 27.51], [-5.03, 0.75, 27.22], [-8.43, 6.31, 27.35], [-8.61, 2.08, 27.44], [-4.35, 6.35, 25.88], [-4.27, 2.17, 26.15], [-6.53, 1.0, 25.95], [-8.45, 0.75, 26.02], [-2.69, 3.13, 25.56], [-2.55, 2.14, 23.97]], "relaxed_positions_A": [[-2.48, 3.5, 6.67], [-2.48, 0.0, 6.56], [-4.96, 0.0, 8.98], [-4.96, 3.51, 9.02], [-2.48, 3.51, 11.5], [-2.48, 0.0, 11.5], [-4.96, 0.0, 13.98], [-4.96, 3.51, 13.98], [-2.48, 3.51, 16.46], [-2.48, 0.0, 16.46], [-4.96, 0.0, 18.93], [-4.96, 3.51, 18.93], [-2.08, 3.04, 21.61], [-2.59, 6.54, 21.32], [-5.03, 1.13, 23.69], [-5.76, 5.09, 25.2], [-7.44, 3.5, 6.67], [-7.43, 0.0, 6.56], [-9.91, 0.0, 8.98], [-0.0, 3.51, 9.02], [-7.44, 3.51, 11.5], [-7.44, 0.0, 11.5], [-9.92, 0.0, 13.98], [0.0, 3.51, 13.98], [-7.44, 3.51, 16.46], [-7.44, 0.0, 16.46], [-9.92, 0.0, 18.93], [-9.92, 3.51, 18.93], [-7.43, 3.96, 21.24], [-7.5, 0.43, 21.41], [-1.85, 6.7, 24.61], [-9.05, 4.06, 24.28], [-3.14, 3.73, 47.2], [-3.63, 5.63, 46.93], [-7.89, 4.23, 46.22], [-9.81, 4.29, 46.26], [-2.09, 5.93, 45.82], [-2.44, 3.1, 46.1], [-7.68, 5.6, 44.84], [-7.77, 2.77, 44.92], [-6.12, 0.78, 44.67], [-1.35, 4.33, 44.95], [-4.91, 2.63, 44.94], [-4.86, 5.59, 45.34], [-8.77, 0.69, 43.95], [-0.61, 2.89, 43.78], [-0.56, 5.56, 43.62], [-2.8, 4.28, 43.57], [-4.77, 4.17, 43.8], [-8.71, 2.45, 43.17], [-8.63, 5.97, 43.11], [-2.62, 0.73, 42.75], [-4.61, 0.67, 42.73], [-6.84, 2.05, 42.57], [-6.8, 6.38, 42.54], [-8.49, 4.19, 42.35], [-2.57, 2.12, 41.37], [-2.51, 6.38, 41.33], [-1.11, 4.24, 41.4], [-6.05, 0.73, 41.35], [-9.49, 6.32, 41.35], [-9.59, 2.06, 41.43], [-3.59, 4.24, 40.42], [-5.27, 6.4, 40.17], [-5.28, 2.09, 40.17], [-7.47, 0.72, 39.98], [-9.44, 0.73, 39.97], [-3.44, 5.99, 39.61], [-3.44, 2.48, 39.61], [-7.35, 4.24, 39.26], [-9.33, 4.25, 39.25], [-1.6, 5.58, 39.06], [-1.59, 2.88, 39.06], [-3.28, 0.73, 38.81], [-7.26, 5.62, 37.85], [-7.24, 2.85, 37.85], [-5.78, 0.73, 37.86], [-0.82, 4.24, 37.86], [-4.3, 2.85, 37.87], [-4.32, 5.62, 37.87], [-8.28, 0.73, 36.91], [-0.04, 2.89, 36.66], [-0.05, 5.6, 36.66], [-2.24, 4.23, 36.47], [-4.21, 4.23, 36.46], [-8.12, 2.48, 36.11], [-8.12, 5.99, 36.11], [-2.12, 0.74, 35.75], [-4.1, 0.74, 35.74], [-6.29, 2.08, 35.55], [-6.28, 6.39, 35.55], [-7.96, 4.24, 35.31], [-2.03, 2.12, 34.35], [-2.01, 6.36, 34.35], [-0.55, 4.24, 34.35], [-5.51, 0.73, 34.35], [-8.99, 6.36, 34.36], [-9.01, 2.11, 34.36], [-3.05, 4.24, 33.4], [-4.73, 6.4, 33.16], [-4.74, 2.09, 33.16], [-6.93, 0.72, 32.97], [-8.9, 0.73, 32.96], [-2.9, 5.99, 32.6], [-2.9, 2.48, 32.6], [-6.81, 4.24, 32.24], [-8.79, 4.25, 32.24], [-1.06, 5.58, 32.04], [-1.05, 2.88, 32.05], [-2.74, 0.73, 31.8], [-6.65, 5.59, 30.81], [-6.71, 2.85, 30.85], [-5.22, 0.73, 30.81], [-0.28, 4.24, 30.87], [-3.77, 2.86, 30.85], [-3.77, 5.62, 30.86], [-7.72, 0.7, 29.9], [-9.41, 2.89, 29.71], [-9.4, 5.58, 29.68], [-1.71, 4.23, 29.47], [-3.69, 4.24, 29.47], [-7.59, 2.46, 29.11], [-7.55, 5.97, 29.08], [-1.52, 0.72, 28.32], [-3.5, 0.65, 28.47], [-5.75, 2.03, 28.56], [-5.75, 6.39, 28.46], [-7.46, 4.2, 28.3], [-1.45, 2.18, 26.87], [-1.33, 6.24, 27.11], [-0.09, 4.31, 27.5], [-5.02, 0.75, 27.22], [-8.43, 6.33, 27.35], [-8.61, 2.08, 27.44], [-4.35, 6.35, 25.91], [-4.25, 2.15, 26.15], [-6.53, 0.97, 25.97], [-8.44, 0.75, 26.02], [-2.69, 3.12, 25.55], [-2.54, 2.13, 23.96]], "largest_force_eV_per_A": 0.07}, "notes_on_the_results": {"warnings": ["In the slab of LaSb₅O₁₂, the elements' potentials have shifted from the bulk's by amounts that differ by 0.25 eV, and their mean places its edges.", "LaSb₅O₁₂'s bare levels, and so the dipole, are those of its partly filled plane, and may be far from a real surface's. So may the line-up, where the crystals hardly bond.", "The joined cell has rearranged, moving an atom of I in KI by 2.2 Å and an atom of O in LaSb₅O₁₂ by 1.7 Å, and another search could end elsewhere.", "Alone, the slab of LaSb₅O₁₂ has rearranged, moving an atom of O by 3.2 Å. Its bare levels are that slab's, and the work is measured against it.", "The joined cell is the search's own, and wasn't started again from the lower bare film, so it may not be the lowest. A lower one would have a higher work, and could have another line-up and dipole.", "The comparison with measurements had each search's own bare slabs and joined cell, so it doesn't test a work that is found this way."], "why_null": "Values of interface_dipole_eV that aren't known to be sound are left out."}, "run_times": ["structure search with the learned potential PET-MAD and D3 (140 atoms): 600 s on 16 vCPUs (AMD EPYC).", "r²SCAN+rVV10 potentials and edges of a bulk crystal in our DFT code, 2 runs (2 to 18 atoms): 4 to 7 s each on 16 vCPUs (AMD EPYC).", "HSE06 band edges of a bulk crystal in our DFT code, 2 runs (2 to 18 atoms): 7 to 17 s each on 16 vCPUs (AMD EPYC).", "r²SCAN+rVV10 relaxation of a slab in our DFT code, 3 runs (32 to 140 atoms): 18 to 122 s each on 16 vCPUs (AMD EPYC, Intel Xeon).", "r²SCAN+rVV10 single point of a slab in our DFT code, 3 runs (32 to 140 atoms): 26 to 149 s each on 16 vCPUs (AMD EPYC, Intel Xeon).", "r²SCAN+rVV10 relaxation of the film that starts from the table's slab in our DFT code (108 atoms): 273 s on 16 vCPUs (Intel Xeon).", "r²SCAN+rVV10 single point of the film that starts from the table's slab in our DFT code (108 atoms): 180 s on 16 vCPUs (Intel Xeon).", "HSE06 band edges of KI, at listed points and over the zone, in our DFT code (2 atoms): 12 s on 16 vCPUs (AMD EPYC).", "HSE06 band edges of LaSb₅O₁₂, at listed points and over the zone, in our DFT code (18 atoms): 48 s on 16 vCPUs (Intel Xeon)."]}